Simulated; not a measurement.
{"formula": "Fr2NaCrH6", "space_group": "P-3m1", "property": "altermagnetism and spin splitting", "method": {"name": "r²SCAN", "program": "dft", "known_error": "Its classing of a given order agreed with a second analysis for all 137 antiferromagnets in our tests, so it is as sure as the calculated order and structure."}, "notes": ["These values belong to the calculated collinear order, which may well not be the real one, and another order would have others.", "The values leave out spin–orbit coupling.", "The remaining notes are on the crystal's structure and ground state.", "Nearly all the compounds of Fr from which the hull is built are copies of like elements' compounds, so a missing competing phase is likelier than usual.", "r²SCAN can choose the wrong magnetic order, or give one to a crystal that really has none."], "caution": "The crystal's structure or ground state is in some doubt; see the notes after the results.", "structure": {"cell": {"a": 6.457, "c": 5.608}, "sites": [["Fr", "2d", "1/3", "2/3", 0.2814], ["Na", "1a", 0, 0, 0], ["Cr", "1b", 0, 0, 0.5], ["H", "6i", 0.1273, 0.8727, 0.6839]], "relaxed_in": "r²SCAN", "starting_structure": "a guess, made by putting other elements into another crystal's structure, with its cell estimated from like compounds, by learned potentials and a fit to DFT's volumes"}, "values": {"is_altermagnet": false, "largest_spin_moment_within_a_sphere_μB": 2.18}, "ground_state": {"method": "r²SCAN", "program": "dft", "energy_above_hull_meV_per_atom": 0, "magnetic_order": "antiferromagnetic"}, "notes_on_the_results": {"notes": ["In the calculated order, spins are opposed in all of the Cr–Cr pairs at 5.61 Å and in 2/3 at 6.46 Å. The real crystal's pattern can be another.", "It isn't an altermagnet, since a translation takes one spin's atoms to the other's, which makes the two spins' bands the same at every k-point. None of the orders that were searched is one.", "The remaining notes are on the crystal's structure and ground state.", "Without a U, the gap in r²SCAN of a compound with moments on an open d shell can be several times too narrow."]}}